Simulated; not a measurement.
{"series": "Adsorption of the dimethylaminosilanes on bare CoSi₂(111), ending in a Si–Co–Si trilayer", "what_changes": "the number of amino groups", "about": "These values are gathered from the members' own records, and the series may have further members that aren't given here. A pair of members is compared in the methods that have both. The methods disagree on it if two put it in opposite orders, each by more than any stated margin, and it's otherwise too close to tell if one is within that margin. Signs are counted likewise. A percentage is null where the mean size is within the margin. Agreement between methods doesn't show that they're right.", "quantities": [{"quantity": "adsorption energy, in eV", "methods_and_checks": ["Plane-wave PAW DFT, with one adsorbate in a periodic slab's cell. A learned potential proposed the poses, r²SCAN+rVV10 relaxed the best, and the other functionals took its lowest structure, which they relaxed again on metals and left as it was elsewhere, so another form may be lower in them. Each value is for the lowest structure found in which the adsorbate stays whole, counted from the clean slab and the free adsorbate, and is negative for binding. A member that reacted in every start, or in effect in its lowest structure, is missing. Reactions weren't searched for and no barrier was calculated, so a member with no remark on a lower product may be only metastable too. Members can also differ in their cell, as each one's coverage shows, and unlike surfaces in their slab's thickness and in how fully they're ended."], "members": [{"member": "SiH4", "note": "0.9 per nm²; no bond to the surface; the search also met a lower product of a reaction, at -1.72 eV in r²SCAN+rVV10; its class is unchecked against measurements", "r²SCAN+rVV10": -0.2, "rev-vdW-DF2": -0.2, "vdW-DF2": -0.19}, {"member": "SiH3(NMe2)", "note": "0.9 per nm²; N bonded to the surface's Si at 2.01 Å; the search also met a lower product of a reaction, at -2.77 eV in r²SCAN+rVV10; its class is unchecked against measurements", "r²SCAN+rVV10": -1.19, "rev-vdW-DF2": -1.02, "vdW-DF2": -0.54}, {"member": "SiH2(NMe2)2", "note": "0.9 per nm²; Si bonded to the surface's Co at 2.36 Å, with 2 Si–N bonds much stretched; its class is unchecked against measurements; its own record has a doubt", "r²SCAN+rVV10": -2.41, "rev-vdW-DF2": -2.09, "vdW-DF2": -0.79}, {"member": "SiH(NMe2)3", "note": "0.9 per nm²; N bonded to the surface's Si at 2.08 Å; the search also met a lower product of a reaction, at -2.75 eV in r²SCAN+rVV10; its class is unchecked against measurements", "r²SCAN+rVV10": -1.39, "rev-vdW-DF2": -1.15, "vdW-DF2": -0.54}], "agreement": {"margin": 0.05, "all methods": {"on_each_member's_sign": {"agree": 4, "disagree": 0}, "on_each_pair's_order": {"agree": 5, "disagree": 0, "too_close_to_tell": 1}}, "rev-vdW-DF2 against r²SCAN+rVV10": {"on_each_member's_sign": {"agree": 4, "disagree": 0}, "on_each_pair's_order": {"agree": 6, "disagree": 0}, "mean_difference": 0.183, "mean_absolute_difference_as_percent_of_the_mean_size": 14.1, "mean_absolute_difference_in_changes_between_members_as_percent_of_their_mean_size": 15.1}, "vdW-DF2 against r²SCAN+rVV10": {"on_each_member's_sign": {"agree": 4, "disagree": 0}, "on_each_pair's_order": {"agree": 5, "disagree": 0, "too_close_to_tell": 1}, "mean_difference": 0.782, "mean_absolute_difference_as_percent_of_the_mean_size": 60.3, "mean_absolute_difference_in_changes_between_members_as_percent_of_their_mean_size": 73.6}}}]}